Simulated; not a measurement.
{"formula": "Ba3Ir2NbO9", "space_group": "P6_3/mmc", "property": "orbital make-up of the electronic states", "method": {"name": "r²SCAN, with Löwdin's projections of the states", "program": "our DFT code", "known_error": "In our tests on 61 crystals, our DFT code and VASP agreed within 0.05 eV on a centre and 1 point on a share nine times in ten, but another choice of orbitals often changes a share by 10 to 60% of itself, and typically moves a centre by 0.1 eV, or by 0.3 for an early metal's d and 0.7 for a metal's p."}, "notes": ["Our DFT code projects the states on free atoms' orbitals, made orthogonal by Löwdin's method, and our own script averages over energy, so counts and shares are approximate.", "A shell's centre is the mean energy of the middle 80% of its filled states, over all its element's atoms, and its marks are the means around their 10% and 90% points. Its count includes its share of the bonds, so a formally empty shell has one too.", "What a shell has below the lowest energy that is counted, as in the 2s bands of N, O and F, is left out, so its count can be short.", "Energies are from the valence-band top, and states are counted down to −12 eV, or −17 for Ba 5p. A shell may have gaps between its marks, so its centre is a mean and needn't be a level. Weight in a distant band can pull a mark far out, and the centre too.", "The shares of the highest filled and the lowest empty state are means over any states that are degenerate with them. Those within 0.3 eV can differ, since a flatter band nearby can outweigh that state.", "The rest of the states lies in shells that aren't named, such as most elements' outer s, or in no orbital, as between the atoms. Most metals' empty p shells aren't projected on, so their neighbours' counts and shares take in part of that weight.", "The empty d shell of Ba is projected on for the shares, and not for the counts.", "The d shell of Ba is wide enough to take in part of the neighbours' states, so its weight in the filled states can be too high.", "These states are calculated without spin–orbit coupling, which would split Ba 5p and Ir 5d, and could mix or swap the make-up of the band edges.", "The remaining notes are on the crystal's structure and ground state.", "The ground state's band edges weren't searched for again with spin–orbit coupling, so its gap with that may be too wide. The ground state's two gaps alone don't show whether spin–orbit coupling has inverted the bands.", "With spin–orbit coupling a gap in r²SCAN is usually too narrow, unless the bands are inverted, so it needn't be nearer the real one than the gap without.", "r²SCAN can choose the wrong magnetic order, or give one to a crystal that really has none."], "caution": "The crystal's structure or ground state is in some doubt; see the notes after the results.", "values": {"filled_shells": {"Ba 5p": {"electrons_per_atom": 5.9, "centre_eV": -12.47, "lower_mark_eV": -12.8, "upper_mark_eV": -11.1}, "Ir 5d": {"electrons_per_atom": 6.8, "centre_eV": -3.57, "lower_mark_eV": -7.0, "upper_mark_eV": -0.4}, "Nb 4d": {"electrons_per_atom": 2.6, "centre_eV": -5.41, "lower_mark_eV": -7.4, "upper_mark_eV": -2.1}, "O 2p": {"electrons_per_atom": 5.0, "centre_eV": -4.34, "lower_mark_eV": -6.8, "upper_mark_eV": -2.0}}, "shares_within_0.3_eV_of_the_valence_band_top_percent": {"Ir 5d": 54, "O 2p": 42, "Ba 5d": 2, "the rest": 2}, "shares_within_0.3_eV_of_the_conduction_band_bottom_percent": {"Ir 5d": 72, "O 2p": 22, "Nb 4d": 3, "Ba 5d": 1, "the rest": 1}, "shares_of_the_highest_filled_state_percent": {"Ir 5d": 53, "O 2p": 44, "Ba 5d": 1, "the rest": 1}, "shares_of_the_lowest_empty_state_percent": {"Ir 5d": 69, "O 2p": 22, "Nb 4d": 6, "Ba 5d": 1, "the rest": 1}}, "structure": {"cell": {"a": 5.756, "c": 14.358}, "sites": [["Ba", "2b", 0, 0, 0.25], ["Ba", "4f", "1/3", "2/3", 0.0958], ["Ir", "4f", "1/3", "2/3", 0.659], ["Nb", "2a", 0, 0, 0], ["O", "6h", 0.5101, 0.0202, 0.25], ["O", "12k", 0.1638, 0.3276, 0.579]], "relaxed_in": "r²SCAN", "starting_structure": "a guess, made by putting other elements into another crystal's structure, and relaxing or resizing it with learned potentials"}, "ground_state": {"method": "r²SCAN", "program": "our DFT code", "energy_above_hull_meV_per_atom": 5, "magnetic_order": "antiferromagnetic"}, "notes_on_the_results": {"notes": ["The highest energy at which Ba 5p holds most of the states is −12.09 eV, and the next band begins 4.35 eV above that.", "The remaining notes are on the crystal's structure and ground state.", "The crystal's relaxation began in space group C2/c with 30 atoms in the primitive cell, and ended within 0.03 Å of the higher symmetry of space group P6_3/mmc.", "In r²SCAN, a gap as narrow as this crystal's is often half the real one, or less.", "Spin–orbit coupling takes the ground state's largest spin moment from 0.28 to 0.17 μB."]}, "run_times": {"this_property": ["Our DFT code, r²SCAN single point with density of states, 2 runs (60 atoms, 45 k-points, 240-point k-mesh for the density of states, spin-polarised): 8.5 to 8.8 min each on 16 vCPUs (AMD EPYC).", "Of these, the runs added for the analysis of the shells (methods run: r²SCAN) used 2.4 vCPU-hours.", "Of these, the runs added for the analysis of the band edges (methods run: r²SCAN) used 2.3 vCPU-hours.", "A calculation may also rest on runs that weren't added for it."]}}